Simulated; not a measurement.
{"formula": "BaNbF7", "space_group": "Pa-3", "property": "orbital make-up of the electronic states", "method": {"name": "r²SCAN, with Löwdin's projections of the states", "program": "our DFT code", "known_error": "In our tests on 61 crystals, our DFT code and VASP agreed within 0.05 eV on a centre and 1 point on a share nine times in ten, but another choice of orbitals often changes a share by 10 to 60% of itself, and typically moves a centre by 0.1 eV, or by 0.3 for an early metal's d and 0.7 for a metal's p."}, "notes": ["Our DFT code projects the states on free atoms' orbitals, made orthogonal by Löwdin's method, and our own script averages over energy, so counts and shares are approximate.", "A shell's centre is the mean energy of the middle 80% of its filled states, over all its element's atoms, and its marks are the means around their 10% and 90% points. Its count includes its share of the bonds, so a formally empty shell has one too.", "What a shell has below the lowest energy that is counted, as in the 2s bands of N, O and F, is left out, so its count can be short.", "Energies are from the valence-band top, and states are counted down to −12 eV, or −17 for Ba 5p. A shell may have gaps between its marks, so its centre is a mean and needn't be a level. Weight in a distant band can pull a mark far out, and the centre too.", "The shares of the highest filled and the lowest empty state are means over any states that are degenerate with them. Those within 0.3 eV can differ, since a flatter band nearby can outweigh that state.", "The rest of the states lies in shells that aren't named, such as most elements' outer s, or in no orbital, as between the atoms. Most metals' empty p shells aren't projected on, so their neighbours' counts and shares take in part of that weight.", "The empty d shell of Ba is projected on for the shares, and not for the counts.", "The d shell of Ba is wide enough to take in part of the neighbours' states, so its weight in the filled states can be too high.", "These states are calculated without spin–orbit coupling, which would split Ba 5p.", "The remaining notes are on the crystal's structure and ground state.", "The gap of a halide in r²SCAN is typically 25 to 35% too narrow, by our tests."], "values": {"filled_shells": {"Ba 5p": {"electrons_per_atom": 6.0, "centre_eV": -8.2, "lower_mark_eV": -8.3, "upper_mark_eV": -7.0}, "Nb 4d": {"electrons_per_atom": 2.1, "centre_eV": -3.36, "lower_mark_eV": -3.7, "upper_mark_eV": -2.7}, "F 2p": {"electrons_per_atom": 5.6, "centre_eV": -1.54, "lower_mark_eV": -3.4, "upper_mark_eV": -0.1}}, "shares_within_0.3_eV_of_the_valence_band_top_percent": {"F 2p": 99, "the rest": 1}, "shares_within_0.3_eV_of_the_conduction_band_bottom_percent": {"Nb 4d": 72, "F 2p": 21, "Ba 5d": 1, "the rest": 5}, "shares_of_the_highest_filled_state_percent": {"F 2p": 99}, "shares_of_the_lowest_empty_state_percent": {"Nb 4d": 72, "F 2p": 20, "Ba 5d": 2, "the rest": 6}}, "structure": {"cell": {"a": 9.902}, "sites": [["Ba", "4a", 0, 0, 0], ["Ba", "4b", 0.5, 0.5, 0.5], ["Nb", "8c", 0.2231, 0.2231, 0.2231], ["F", "8c", 0.3352, 0.3352, 0.3352], ["F", "24d", 0.0522, 0.117, 0.2555], ["F", "24d", 0.1001, 0.1355, 0.7738]], "relaxed_in": "r²SCAN", "starting_structure": "a guess, made by putting other elements into another crystal's structure, and relaxing or resizing it with learned potentials"}, "ground_state": {"method": "r²SCAN", "program": "our DFT code", "energy_above_hull_meV_per_atom": 0, "magnetic_order": "none"}, "notes_on_the_results": {"notes": ["The highest energy at which Ba 5p holds most of the states is −8.06 eV, and the next band begins 4.20 eV above that."]}, "run_times": {"this_property": ["Our DFT code, r²SCAN single point with density of states, 2 runs (72 atoms, 3×3×3 k-mesh, 6×6×6 k-mesh for the density of states): 96 s to 2.7 min each on 16 vCPUs.", "Of these, the runs added for the analysis of the shells (methods run: r²SCAN) used 44 vCPU-minutes.", "Of these, the runs added for the analysis of the band edges (methods run: r²SCAN) used 26 vCPU-minutes.", "A calculation may also rest on runs that weren't added for it."]}}